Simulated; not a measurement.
{"property": "how strain changes a point defect's energies", "host": "zinc-blende InP", "formula": "InP", "defect": "Ni on a site of In", "symbol": "Ni_In", "method": "Plane-wave PAW DFT, in a supercell of 256 sites with one k-point away from Γ, Gaussian smearing of 0.01 eV and no symmetry, at 0 K and without vibrations, dispersion or spin–orbit coupling. Each charge starts from its own lowest site, structure and spin, which a search of many sites, rebonded shapes and random moves had found in r²SCAN and HSE06, without strain. HSE06 relaxed the atoms to 0.005 eV/Å without strain, and to 0.01 at each strain of the series. DD-r²SCAN and r²SCAN each moved the atoms again, without strain. Each method has its own lattice and elastic constants, and its cutoff's middle is 390 eV in HSE06, 570 eV in DD-r²SCAN and 570 eV in r²SCAN. DD-r²SCAN is a dielectric-dependent global hybrid on r²SCAN, whose 10.3% of exact exchange is the inverse of r²SCAN's optical permittivity. Each relaxed cell was searched for lower electronic states, with an open shell's net spin held. A strained one starts from the unstrained structure and magnetic order, so another form may come lower under strain. Dipoles come from the stress less the perfect supercell's, averaged over the defect's own symmetry. Charged formation energies have Kumagai and Oba's correction, with r²SCAN's static permittivity and its slope in the strain. Their dipoles take the band edge's own slope, in place of the program's estimated offset.", "known_error": "Against measurements, and as a share of their mean size, HSE06 missed the volumes of 12 dopants in Si, Ge, GaAs and diamond by 20% on average, the pressure shifts of 16 levels in Si, Ge, GaAs and InP by 19%, and the traceless dipoles of 6 defects in Si and diamond by 26%, with every clear sign right. Most of those levels' shifts are largely the band's own. No other host was checked, and so no oxide or nitride.", "definitions": "Strain and stress are positive in tension. The conventional cell's a lies along x and its b in the plane of x and y, and tensors are listed as xx, yy, zz, yz, xz and xy. The elastic dipole is minus the formation energy's slope in the strain, with the atoms' chemical potentials fixed. The relaxation volume is that energy's slope in the pressure, where 1 Å³ is 6.24 meV/GPa. It's the crystal's change of volume at a fixed number of sites. An atom's listed neighbours are only its nearest, and may leave out bonds that are over about a tenth longer. A charged defect's values depend on where its electrons go, and have the Fermi level tied to the valence band's top unless they name the conduction band. Where a strain splits either edge, dipoles and slopes take its mean, while the series takes the highest valence state and the lowest conduction one. Under biaxial strain the crystal is a film on the named plane with a free face, and under uniaxial stress a bar along the named direction with free sides, both by linear elasticity. Slopes are for the printed orientation under each equivalent plane or direction. The series takes at each sign the one that lowers the energy most, as if the defect could turn. Each charge is oriented and turned by itself, so the difference of two charges' printed slopes needn't be a level's.", "notes": [], "host_crystal": {"space_group": "F-43m", "a_b_c_Å": {"HSE06": [5.902, 5.902, 5.902], "DD-r²SCAN": [5.892, 5.892, 5.892], "r²SCAN": [5.907, 5.907, 5.907]}, "volume_per_atom_Å3": {"HSE06": 25.7, "DD-r²SCAN": 25.57, "r²SCAN": 25.76}, "bulk_modulus_GPa": {"HSE06": 69, "DD-r²SCAN": 71, "r²SCAN": 68}, "elastic_constants_in_HSE06_GPa": {"C11": 100, "C12": 54, "C44": 47}, "band_gap_eV": {"HSE06": 1.36, "DD-r²SCAN": 1.53, "r²SCAN": 1.03}, "gap_under_pressure_meV_per_GPa": {"HSE06": 88.5, "DD-r²SCAN": 87.6, "r²SCAN": 85.4}, "dipole_to_add_per_unit_charge_for_the_conduction_band_in_HSE06_eV": [6.1, 6.1, 6.1, 0.0, 0.0, 0.0]}, "states": [{"charge": 0, "net_spin_μB": 3, "structure_in_HSE06": {"point_group_within_0.04_Å": "-43m", "in_words": "One Ni has 4 P at 2.32 Å, and lies on a site of In, which in the perfect crystal has 4 neighbours at a mean 2.56 Å. The largest moments, in μB, are 1.55 on Ni, 0.18 on P, 0.18 on P and 0.18 on P.", "nearest_atoms_Å": ["Ni 0.00 0.00 0.00", "P -1.34 -1.34 -1.34", "P 1.34 1.34 -1.34", "P 1.34 -1.34 1.34", "P -1.34 1.34 1.34"]}, "Bader_charges_and_volumes_in_HSE06": "Ni +0.54 e and 14.7 Å³; the perfect host's In +0.99 e and 21.4 Å³; the perfect host's P -0.99 e and 30.0 Å³", "elastic_dipole_eV": {"HSE06": [-8.0, -8.0, -8.0, 0.0, 0.0, 0.0], "DD-r²SCAN": [-8.5, -8.5, -8.5, 0.0, 0.0, 0.0], "r²SCAN": [-8.7, -8.7, -8.7, 0.0, 0.0, 0.0]}, "relaxation_volume_Å3": {"HSE06": -18.5, "DD-r²SCAN": -19.1, "r²SCAN": -20.5}, "slopes_of_the_formation_energy": {"meV_per_%_of_biaxial_strain": {"(0 0 1), (0 1 0), (1 0 0)": {"HSE06": 74, "DD-r²SCAN": 77, "r²SCAN": 79}}, "meV_per_%_of_strain_under_uniaxial_stress": {"[1 1 0], [1 -1 0], [1 0 -1], [0 1 1], [0 1 -1], [1 0 1]": {"HSE06": 37, "DD-r²SCAN": 38, "r²SCAN": 39}}}}, {"charge": -1, "net_spin_μB": 2, "structure_in_HSE06": {"point_group_within_0.04_Å": "3m", "in_words": "One Ni has 4 P at 2.37 to 2.38 Å, and lies on a site of In, which in the perfect crystal has 4 neighbours at a mean 2.56 Å. The largest moments, in μB, are 1.55 on Ni.", "nearest_atoms_Å": ["Ni 0.00 0.00 0.00", "P -1.42 -1.42 -1.27", "P 1.27 -1.42 1.42", "P -1.42 1.26 1.42", "P 1.38 1.37 -1.38"]}, "Bader_charges_and_volumes_in_HSE06": "Ni +0.64 e and 15.1 Å³", "elastic_dipole_eV": {"HSE06": [-6.7, -6.7, -6.7, -1.2, -1.2, 1.2], "DD-r²SCAN": [-7.4, -7.4, -7.4, -1.2, -1.2, 1.2], "r²SCAN": [-8.3, -8.3, -8.3, -1.4, -1.4, 1.4]}, "relaxation_volume_Å3": {"HSE06": -15.5, "DD-r²SCAN": -16.7, "r²SCAN": -19.5}, "relaxation_volume_with_the_Fermi_level_at_the_conduction_band_Å3": {"HSE06": -29.7, "DD-r²SCAN": -30.7, "r²SCAN": -33.2}, "slopes_of_the_formation_energy": {"meV_per_%_of_biaxial_strain": {"(0 0 1), (0 1 0), (1 0 0)": {"HSE06": 62, "DD-r²SCAN": 67, "r²SCAN": 75}}, "meV_per_%_of_strain_under_uniaxial_stress": {"[1 1 0], [1 0 -1], [0 1 -1]": {"HSE06": 19, "DD-r²SCAN": 21, "r²SCAN": 23}, "[1 -1 0], [0 1 1], [1 0 1]": {"HSE06": 43, "DD-r²SCAN": 46, "r²SCAN": 52}}}}], "levels": [{"transition": "(0/-1)", "above_the_valence_band_eV": {"HSE06": 0.21, "DD-r²SCAN": 0.39, "r²SCAN": 0.42}, "growth_of_its_distance_from_the_valence_band_meV_per_GPa": {"HSE06": 19, "DD-r²SCAN": 15, "r²SCAN": 6}, "growth_of_its_distance_from_the_conduction_band_meV_per_GPa": {"HSE06": 70, "DD-r²SCAN": 73, "r²SCAN": 79}}], "agreement_of_the_methods": "Each of the defect's volumes and slopes has 3 methods. Of the 10 that aren't close to zero, they agree on every sign, and their range is a median 14% of the largest size. They agree on the order of the charges' volumes.", "series_in_HSE06": {"hydrostatic_pressure": {"volume_change_%": [-1.5, 0.0, 1.5], "pressure_GPa": [1.08, 0.0, -1.0], "band_gap_eV": [1.456, 1.364, 1.272], "charge_0": {"change_in_formation_energy_meV": [-124, 0, 117], "mean_distance_from_Ni_to_its_4_nearest_P_Å": [2.307, 2.323, 2.338]}, "charge_-1": {"change_in_formation_energy_meV": [-105, 0, 97], "mean_distance_from_Ni_to_its_4_nearest_P_Å": [2.356, 2.374, 2.392]}, "(0/-1)_above_the_valence_band_eV": [0.224, 0.206, 0.186]}, "biaxial_strain_on_(0 0 1)_unless_another_is_named": {"strain_%": [-2.0, -1.0, 0.0, 1.0, 2.0], "stress_GPa": [-2.05, -0.99, 0.0, 0.94, 1.82], "volume_change_per_unit_strain": 0.93, "band_gap_eV": [1.398, 1.384, 1.364, 1.24, 1.119], "rise_of_the_valence_top_beyond_its_mean_slope_meV": [75, 36, 0, 66, 127], "what_spin–orbit_coupling_would_add_to_that_rise_meV": [-3, -2, 0, -21, -28], "charge_0": {"change_in_formation_energy_meV": [-162, -78, 0, 72, 139], "mean_distance_from_Ni_to_its_4_nearest_P_Å": [2.305, 2.314, 2.323, 2.333, 2.343]}, "charge_-1": {"change_in_formation_energy_meV": [-230, -107, 0, -21, -43], "mean_distance_from_Ni_to_its_4_nearest_P_Å": [2.35, 2.362, 2.374, 2.383, 2.393]}, "(0/-1)_above_the_valence_band_eV": [0.137, 0.176, 0.206, 0.113, 0.024]}, "uniaxial_stress_along_[1 1 0]_unless_another_is_named": {"strain_%": [-1.0, 0.0, 1.0], "stress_GPa": [-0.97, 0.0, 0.94], "volume_change_per_unit_strain": 0.46, "band_gap_eV": [1.339, 1.364, 1.302], "rise_of_the_valence_top_beyond_its_mean_slope_meV": [51, 0, 32], "what_spin–orbit_coupling_would_add_to_that_rise_meV": [-18, 0, -8], "charge_0": {"change_in_formation_energy_meV": [-39, 0, 35], "mean_distance_from_Ni_to_its_4_nearest_P_Å": [2.319, 2.323, 2.328]}, "charge_-1": {"direction": ["[1 -1 0]", null, "[1 1 0]"], "change_in_formation_energy_meV": [-95, 0, -27], "mean_distance_from_Ni_to_its_4_nearest_P_Å": [2.368, 2.374, 2.377]}, "(0/-1)_above_the_valence_band_eV": [0.149, 0.206, 0.143]}}, "run_times": ["HSE06 relaxation and search for lower states of the perfect supercell, in the DFT code (256 atoms): 72 s on one H200.", "HSE06 relaxation and search for lower states, in the DFT code, 2 runs (256 atoms): 104 to 152 s each on one H100.", "HSE06 relaxations and searches for lower states under strain of the perfect supercell, in the DFT code, 4 runs (256 atoms): 112 to 225 s each on one H200.", "HSE06 relaxations and searches for lower states under strain, in the DFT code, 2 runs (256 atoms): 741 to 1,255 s each on one H100.", "DD-r²SCAN relaxation and search for lower states of the perfect supercell, in the DFT code (256 atoms): 119 s on one H200.", "DD-r²SCAN relaxation and search for lower states, in the DFT code, 2 runs (256 atoms): 166 to 236 s each on one H100.", "r²SCAN relaxation and search for lower states of the perfect supercell, in the DFT code (256 atoms): 238 s on 32 vCPUs (AMD EPYC).", "r²SCAN relaxation and search for lower states, in the DFT code, 2 runs (256 atoms): 794 to 1,238 s each on 32 vCPUs (AMD EPYC 9755)."]}